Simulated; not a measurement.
{"formula": "UB12H12", "space_group": "P31c", "property": "effective masses", "method": {"name": "r²SCAN without spin–orbit coupling or phonons, as the bare bands' conductivity masses, averaged over each edge's carriers at 300 K", "program": "The DFT code and BoltzTraP2 26.3.1"}, "notes": ["A carrier's mass is the harmonic mean over directions.", "The distance to the next band is the least at one k-point, among the states within 0.1 eV of the edge.", "The moments are held in their order, which a real crystal may have lost at 300 K. Another order, even of nearly the same energy, can halve or double a heavy mass.", "Values are capped at 50 mₑ. A heavier mass is only rough, and the interpolation's noise can make it far too light.", "In reality an actinide's 5f bands are much changed by spin–orbit coupling and by correlation, which are left out, so the figures for any edge that is made of them are only a rough guide.", "Coordinates of k are in the reciprocal axes of the conventional cell.", "The remaining notes are on the crystal's structure and ground state.", "A partly filled 5f shell has several states in r²SCAN, and a calculation can end in one that is up to 0.1 eV per atom above the lowest, with another gap and another ranking of the magnetic orders.", "The ground state's moments on uranium are the spins alone, without the orbital moments that spin–orbit coupling brings. The real moments on uranium, and their order, may be quite different, or they may vanish.", "r²SCAN puts the filled 5f levels of uranium too high and the empty ones too low, so the real gap may be much wider than r²SCAN's.", "With spin–orbit coupling a gap in r²SCAN is usually too narrow, so it needn't be nearer the real one than the gap without.", "r²SCAN can choose the wrong magnetic order, or give one to a crystal that really has none."], "caution": "Some of these results are doubtful; see the notes after them.", "values": {"electron_mass_mₑ": 4.5, "electron_masses_by_direction_mₑ": {"in the ab plane": 3.1, "along c": "over 50"}, "electron_density_of_states_mass_mₑ": 11, "effective_density_of_conduction_states_at_300_K_per_cm3": 9.3e+20, "conduction_bottom_at": "near k = (0.16, 0.06, 0.4)", "distance_to_the_next_conduction_band_of_its_spin_eV": 0.0, "hole_mass_mₑ": 11, "hole_masses_by_direction_mₑ": {"in the ab plane": 7.1, "along c": "over 50"}, "hole_density_of_states_mass_mₑ": 9.9, "effective_density_of_valence_states_at_300_K_per_cm3": 7.8e+20, "valence_top_at": "near k = (0.67, −0.33, 0.25)", "distance_to_the_next_valence_band_of_its_spin_eV": 0.03}, "structure": {"cell": {"a": 6.894, "c": 11.209}, "sites": [["U", "2b", "1/3", "2/3", -0.0037], ["B", "6c", 0.0668, 0.468, 0.3406], ["B", "6c", 0.1322, 0.7329, 0.3976], ["B", "6c", 0.1686, 0.5421, 0.4874], ["B", "6c", 0.211, 0.7096, 0.2495], ["H", "6c", 0.0097, 0.7881, 0.9217], ["H", "6c", 0.0538, 0.4517, 0.5732], ["H", "6c", 0.1238, 0.7415, 0.1642], ["H", "6c", 0.1229, 0.4518, 0.8155]], "relaxed_in": "r²SCAN", "starting_structure": "a guess, made by putting other elements into another crystal's structure, and relaxing or resizing it with learned potentials"}, "ground_state": {"method": "r²SCAN", "program": "dft", "energy_above_hull_meV_per_atom": 0, "magnetic_order": "antiferromagnetic"}, "notes_on_the_results": {"notes": ["Electrons, whose edge lies at a point near k = (0.16, 0.06, 0.4): 3.07 mₑ in the ab plane and 54 along c, with a harmonic mean of 4.48. Their density-of-states mass, with all bands and valleys, is 11.1 mₑ. At the edge's own wavevector, the next band of its spin lies 0.11 eV higher. Among the states within 0.1 eV of the edge, that vertical distance falls to zero.", "Holes, whose edge lies at a point near k = (0.67, −0.33, 0.25): 7.12 mₑ in the ab plane and 350 along c, with a harmonic mean of 10.6. Their density-of-states mass, with all bands and valleys, is 9.87 mₑ. At the edge's own wavevector, the next band of its spin lies 0.17 eV lower. Among the states within 0.1 eV of the edge, that vertical distance falls to about 0.03 eV.", "The gap of these bands, 0.79 eV, is well under HSE06's, 1.50, so their edges may be other states than the real ones, or have other shapes."], "on_the_method": {"known_error": "We have no test on magnets or on bands as narrow as its electrons' and holes', whose masses depend strongly on the functional, and whose real carriers often hop as small polarons."}}, "run_times": {"this_property": ["r²SCAN single point with band energies, 6 runs (50 atoms, 144 k-points, spin-polarised): from 52 s (bands at 210 k-points) to 3.8 min (bands at 320 k-points) on 16 vCPUs, summing to 11 min.", "BoltzTraP2, band interpolation and Boltzmann transport (50 atoms, 20 bands, 377 irreducible k-points): 10 s on 4 vCPUs (AMD EPYC).", "Together these used 2.9 vCPU-hours."]}}